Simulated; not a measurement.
{"series": "Adsorption of trimethylsilyl compounds, Me3SiX, on chlorinated monoclinic HfO₂(-111), with 2.3 terminal Cl and 6.9 bridging Cl per nm²", "what_changes": "the group X", "about": "These values are gathered from the members' own records, and the series may have further members that aren't given here. A pair of members is compared in the methods that have both. The methods disagree on it if two put it in opposite orders, each by more than any stated margin, and it's otherwise too close to tell if one is within that margin. Signs are counted likewise. A percentage is null where the mean size is within the margin. Agreement between methods doesn't show that they're right.", "quantities": [{"quantity": "adsorption energy, in eV", "methods_and_checks": ["Plane-wave PAW DFT, with one adsorbate in a periodic slab's cell. A learned potential proposed the poses, r²SCAN+rVV10 relaxed the best, and the other functionals took its lowest structure, which they relaxed again on metals and left as it was elsewhere, so another form may be lower in them. Each value is for the lowest structure found in which the adsorbate stays whole, counted from the clean slab and the free adsorbate, and is negative for binding. A member that reacted in every start, or in effect in its lowest structure, is missing. Reactions weren't searched for and no barrier was calculated, so a member with no remark on a lower product may be only metastable too. Members can also differ in their cell, as each one's coverage shows, and unlike surfaces in their slab's thickness and in how fully they're ended."], "members": [{"member": "SiHMe3", "note": "0.8 per nm²; no bond to the surface; its class is unchecked against measurements", "r²SCAN+rVV10": -0.39, "rev-vdW-DF2": -0.37, "RPBE-D3": -0.42, "HSE06-D3": -0.53, "ωB97M-V": -0.47}, {"member": "SiMe4", "note": "0.8 per nm²; no bond to the surface; its class is unchecked against measurements", "r²SCAN+rVV10": -0.36, "rev-vdW-DF2": -0.33, "RPBE-D3": -0.38, "HSE06-D3": -0.48, "ωB97M-V": -0.43}, {"member": "SiMe3Cl", "note": "0.8 per nm²; no bond to the surface; its class is unchecked against measurements", "r²SCAN+rVV10": -0.41, "rev-vdW-DF2": -0.38, "RPBE-D3": -0.4, "HSE06-D3": -0.54, "ωB97M-V": -0.48}, {"member": "SiMe3(NMe2)", "note": "0.8 per nm²; no bond to the surface; its class is unchecked against measurements", "r²SCAN+rVV10": -0.51, "rev-vdW-DF2": -0.46, "RPBE-D3": -0.51, "HSE06-D3": -0.63, "ωB97M-V": -0.6}, {"member": "SiMe3(NHSiMe3)", "note": "0.8 per nm²; no bond to the surface; its class is unchecked against measurements", "r²SCAN+rVV10": -0.57, "rev-vdW-DF2": -0.53, "RPBE-D3": -0.61, "HSE06-D3": -0.78, "ωB97M-V": -0.68}], "agreement": {"margin": 0.05, "all methods": {"on_each_member's_sign": {"agree": 5, "disagree": 0}, "on_each_pair's_order": {"agree": 7, "disagree": 0, "too_close_to_tell": 3}}, "rev-vdW-DF2 against r²SCAN+rVV10": {"on_each_member's_sign": {"agree": 5, "disagree": 0}, "on_each_pair's_order": {"agree": 7, "disagree": 0, "too_close_to_tell": 3}, "mean_difference": 0.034, "mean_absolute_difference_as_percent_of_the_mean_size": 7.6, "mean_absolute_difference_in_changes_between_members_as_percent_of_their_mean_size": 13.0}, "RPBE-D3 against r²SCAN+rVV10": {"on_each_member's_sign": {"agree": 5, "disagree": 0}, "on_each_pair's_order": {"agree": 7, "disagree": 0, "too_close_to_tell": 3}, "mean_difference": -0.016, "mean_absolute_difference_as_percent_of_the_mean_size": 4.5, "mean_absolute_difference_in_changes_between_members_as_percent_of_their_mean_size": 24.1}, "HSE06-D3 against r²SCAN+rVV10": {"on_each_member's_sign": {"agree": 5, "disagree": 0}, "on_each_pair's_order": {"agree": 7, "disagree": 0, "too_close_to_tell": 3}, "mean_difference": -0.144, "mean_absolute_difference_as_percent_of_the_mean_size": 32.1, "mean_absolute_difference_in_changes_between_members_as_percent_of_their_mean_size": 37.0}, "ωB97M-V against r²SCAN+rVV10": {"on_each_member's_sign": {"agree": 5, "disagree": 0}, "on_each_pair's_order": {"agree": 7, "disagree": 0, "too_close_to_tell": 3}, "mean_difference": -0.084, "mean_absolute_difference_as_percent_of_the_mean_size": 18.8, "mean_absolute_difference_in_changes_between_members_as_percent_of_their_mean_size": 18.5}}}]}